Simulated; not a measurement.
{"formula": "Zn(NO3)2", "space_group": "R-3", "property": "phonon spectrum", "method": {"name": "harmonic phonons by finite displacements in r²SCAN", "program": "The DFT code for the forces and phonopy 4.13 for the interpolation, with our own scripts for the force constants and sums", "known_error": "In our tests of r²SCAN on insulators without moments, the highest optical frequency at Γ, without any longitudinal shift, was typically 1.3% from the measured one (91 crystals) and the entropy at 298 K 1.2% (62), with nine in ten within about 6 and 4%, but one soft polar mode was 30% too low."}, "notes": ["The force constants are from frozen waves at 4 distinct wavevectors, on a superlattice that is at least 14 Å across.", "The LO–TO splitting is from Born charges and ε∞ found by perturbation theory with r²SCAN.", "The optical frequencies at Γ are without the shift of the longitudinal modes.", "The sums over the modes are given whether or not the crystal survives to each temperature, and leave out anharmonicity and thermal expansion.", "An instability between the calculated wavevectors could be missed, as could a weak one to a uniform strain.", "The Debye temperature is that of a Debye spectrum with the same mean frequency, and can lie far from the usual one, which rests on the sound waves.", "The dispersion's lines are in the reciprocal axes of the conventional cell, and run from Γ up to the wave that doubles the primitive cell. A point with * is interpolated, which is least sure for the lowest branches, and can make a real mode imaginary. At ζ = 0 the longitudinal modes have their shift for that direction. Only the lowest and the highest modes are listed, and … stands for the rest.", "Wavevectors q are in the reciprocal axes of the conventional cell.", "The remaining notes are on the crystal's structure and ground state.", "The gap in r²SCAN is typically 20 to 30% too narrow, by our tests."], "structure": {"cell": {"a": 10.478, "c": 12.803}, "sites": [["Zn", "3a", 0, 0, 0], ["Zn", "9e", 0.5, 0, 0], ["N", "6c", 0, 0, 0.335], ["N", "18f", 0.0447, 0.2748, 0.1171], ["O", "18f", 0.0085, 0.8854, 0.6649], ["O", "18f", 0.014, 0.6373, 0.6198], ["O", "18f", 0.0322, 0.6043, 0.1427], ["O", "18f", 0.0685, 0.1692, 0.1146]], "relaxed_in": "r²SCAN", "starting_structure": "a guess, made by putting other elements into another crystal's structure, and relaxing or resizing it with learned potentials"}, "values": {"has_imaginary_modes": false, "highest_frequency_cm-1": 1485, "optical_frequencies_at_gamma_cm-1": [74, 74, 79, 87, 94, 94, 110, 110, 112, 119, 124, 125, 125, 130, 130, 135, 138, 138, 146, 148, 148, 150, 150, 154, 158, 164, 164, 168, 168, 186, 186, 189, 190, 190, 201, 201, 205, 207, 212, 212, 223, 224, 234, 234, 239, 239, 256, 256, 256, 263, 283, 283, 302, 304, 315, 315, 316, 745, 746, 747, 747, 748, 748, 752, 752, 754, 755, 755, 761, 761, 761, 765, 765, 793, 795, 798, 798, 798, 799, 801, 801, 1095, 1095, 1097, 1097, 1103, 1105, 1110, 1111, 1365, 1365, 1370, 1370, 1371, 1389, 1393, 1393, 1419, 1419, 1439, 1442, 1442, 1458, 1473, 1473], "highest_longitudinal_frequency_at_gamma_cm-1": 1485, "frequencies_at_zone_boundary_cm-1": {"q = (1/2, 0, 1/2)": [51, 55, 60, 62, 84, 87, 88, 95, 100, 100, 104, 105, 113, 113, 116, 124, 127, 134, 134, 140, 142, 142, 144, 147, 152, 153, 156, 162, 165, 170, 174, 180, 180, 182, 186, 187, 195, 196, 199, 202, 212, 218, 223, 223, 223, 229, 233, 248, 250, 254, 258, 262, 278, 286, 292, 294, 303, 309, 312, 313, 745, 746, 746, 747, 750, 751, 751, 752, 754, 755, 757, 759, 761, 763, 764, 764, 793, 795, 798, 798, 798, 800, 801, 801, 1095, 1095, 1099, 1099, 1103, 1104, 1110, 1110, 1361, 1373, 1374, 1374, 1390, 1394, 1408, 1408, 1416, 1425, 1426, 1431, 1468, 1473, 1480, 1481], "q = (0, 0, 3/2)": [52, 54, 54, 63, 63, 75, 75, 80, 97, 97, 114, 116, 125, 125, 126, 126, 134, 138, 139, 139, 139, 139, 144, 149, 152, 152, 157, 161, 161, 163, 163, 163, 188, 188, 192, 199, 199, 204, 204, 205, 214, 214, 217, 223, 223, 226, 226, 235, 242, 249, 249, 254, 269, 279, 298, 298, 304, 316, 316, 320, 745, 745, 748, 748, 750, 750, 752, 752, 754, 754, 756, 759, 762, 762, 762, 762, 792, 795, 797, 797, 799, 799, 801, 803, 1098, 1099, 1099, 1099, 1100, 1100, 1109, 1110, 1370, 1370, 1382, 1382, 1388, 1388, 1411, 1412, 1412, 1424, 1424, 1424, 1470, 1476, 1482, 1482], "q = (0, 1/2, 1)": [54, 59, 61, 66, 78, 80, 84, 87, 99, 104, 111, 111, 113, 116, 120, 124, 124, 124, 138, 139, 140, 143, 149, 151, 152, 158, 159, 163, 164, 169, 174, 174, 178, 179, 187, 189, 199, 199, 201, 207, 208, 209, 210, 218, 219, 228, 238, 246, 246, 252, 257, 260, 279, 289, 293, 294, 302, 309, 313, 313, 744, 745, 747, 748, 749, 750, 752, 752, 753, 755, 757, 758, 762, 763, 763, 763, 793, 795, 797, 797, 799, 801, 801, 802, 1096, 1096, 1099, 1099, 1102, 1102, 1110, 1110, 1371, 1372, 1379, 1382, 1393, 1393, 1398, 1407, 1412, 1414, 1426, 1429, 1471, 1478, 1481, 1483]}, "dispersion_cm-1": {"(ζ, 0, 0)": {"ζ = 0": [0, 0, 0, 74, 78, 79, 87, 94, 95, 110, 110, 112, 119, 124, 125, 126, 130, 130, 135, "…", 1439, 1442, 1458, 1473, 1473, 1485], "ζ = 3/4*": [54, 55, 60, 63, 71, 76, 87, 91, 101, 103, 108, 112, 114, 116, 120, "…", 1428, 1468, 1477, 1479, 1483], "ζ = 3/2": [54, 59, 61, 66, 78, 80, 84, 87, 99, 104, 111, 111, 113, 116, 120, "…", 1429, 1471, 1478, 1481, 1483]}, "(ζ, ζ, 0)": {"ζ = 0": [0, 0, 0, 74, 78, 79, 87, 94, 95, 110, 110, 112, 119, 124, 125, 126, 130, 130, 135, "…", 1439, 1442, 1458, 1473, 1473, 1485], "ζ = 1/3*": [42, 54, 65, 70, 73, 85, 88, 91, 97, 99, 106, 108, 116, 117, 120, "…", 1428, 1469, 1475, 1482, 1484], "ζ = 1/2": [54, 59, 61, 66, 78, 80, 84, 87, 99, 104, 111, 111, 113, 116, 120, "…", 1429, 1471, 1478, 1481, 1483]}, "(0, 0, ζ)": {"ζ = 0": [0, 0, 0, 74, 74, 87, 87, 94, 94, 110, 110, 113, 124, 125, 125, 128, 130, 130, 138, 138, 138, 148, 148, 150, 150, "…", 1437, 1442, 1442, 1458, 1465, 1473, 1473], "ζ = 3/4*": [42, 42, 69, 70, 70, 87, 87, 95, 99, 102, 106, 106, 117, 120, 120, 129, 129, 131, 133, 133, 138, 144, 144, "…", 1422, 1432, 1432, 1463, 1477, 1477, 1479], "ζ = 3/2": [52, 54, 54, 63, 63, 75, 75, 80, 97, 97, 114, 116, 125, 125, 125, 125, 134, 138, 139, 139, 139, 139, 144, "…", 1424, 1424, 1424, 1470, 1476, 1482, 1482]}}, "density_of_states": {"bin_width_cm-1": 100, "percent_of_modes": [8, 27, 17, 4, 0, 0, 0, 20, 2, 0, 4, 4, 0, 6, 9]}, "mean_frequency_cm-1": 561, "mean_frequency_by_element_cm-1": {"Zn": 148, "N": 947, "O": 501}, "debye_temperature_of_the_mean_frequency_K": 1076, "widest_gap_cm-1": 424, "branch_groups": [{"branches": 60, "range_cm-1": [0, 320], "kinetic_energy_percent": {"O": 71, "Zn": 20}}, {"branches": 16, "range_cm-1": [744, 765], "kinetic_energy_percent": {"O": 91}}, {"branches": 8, "range_cm-1": [792, 803], "kinetic_energy_percent": {"N": 73, "O": 27}}, {"branches": 8, "range_cm-1": [1095, 1111], "kinetic_energy_percent": {"O": 100}}, {"branches": 12, "range_cm-1": [1361, 1442], "kinetic_energy_percent": {"N": 72, "O": 28}}, {"branches": 4, "range_cm-1": [1457, 1485], "kinetic_energy_percent": {"N": 70, "O": 30}}], "zero_point_energy_meV_per_atom": 104.3, "vibrational_free_energy_meV_per_atom": {"50 K": 104, "100 K": 102, "200 K": 92, "298 K": 76, "600 K": -3, "1000 K": -157}, "vibrational_entropy_J_per_K_mol_atoms": {"50 K": 1.6, "100 K": 5.7, "200 K": 13.0, "298 K": 18.6, "600 K": 31.2, "1000 K": 42.3}, "isochoric_heat_capacity_J_per_K_mol_atoms": {"50 K": 3.5, "100 K": 8.4, "200 K": 12.7, "298 K": 15.3, "600 K": 20.4, "1000 K": 22.9}, "isochoric_specific_heat_at_298_K_J_per_g_K": 0.729, "mean_on_site_force_constant_N_per_m": {"Zn": 114, "N": 949, "O": 397}, "rms_displacement_along_one_axis_at_298_K_Å": {"Zn": 0.111, "N": 0.104, "O": 0.127}, "rms_displacement_along_one_axis_at_0_K_Å": {"Zn": 0.048, "N": 0.054, "O": 0.067}, "rms_displacement_by_axis_at_298_K_Å": {"Zn": {"c": 0.11, "perpendicular to c": 0.112}, "N": {"c": 0.102, "perpendicular to c": 0.105}, "O": {"c": 0.132, "perpendicular to c": 0.125}}}, "ground_state": {"method": "r²SCAN", "program": "dft", "energy_above_hull_meV_per_atom": 0, "magnetic_order": "none"}, "notes_on_the_results": {"notes": ["The zone's boundary is listed only where a wave doubles the cell. The softest mode there has 50% of its kinetic energy on O, 38% on Zn and 12% on N, and moves the atoms mostly perpendicular to c."]}, "run_times": {"this_property": ["r²SCAN single point (36 atoms, 32 k-points): 22 s on 4 vCPUs (AMD EPYC).", "r²SCAN single point, 169 runs: from 6 s (36 atoms, 32 k-points) to 28 s (72 atoms, 16 k-points) on 16 vCPUs, summing to 46 min.", "r²SCAN DFPT permittivity and Born charges with their ground state (36 atoms, 3×3×3 k-mesh, further k-points of its own for the field's response): 13 s on 16 vCPUs (AMD EPYC).", "phonopy, phonon spectrum and thermal properties from given force constants (36 atoms): 12 s on 4 vCPUs (AMD EPYC).", "phonopy, phonon density of states from given force constants (36 atoms): 5 s on 4 vCPUs (AMD EPYC).", "phonopy, phonon dispersion from given force constants (36 atoms): 4 s on 4 vCPUs (AMD EPYC).", "Together these used 12 vCPU-hours."]}}